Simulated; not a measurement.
{"material": "Fm-3m SrO(100) on I-42d CaGeN₂(100)", "family": "junctions of semiconductors and insulators", "design": {"substrate": "CaGeN2", "film": "SrO", "fit": 1}, "method": "One abrupt interface between two stoichiometric slabs in vacuum, at 0 K, with the film strained to the substrate. Indices are on the axes of each space group's standard setting. Each crystal was relaxed beforehand in r²SCAN+rVV10 in VASP. The learned potential PET-MAD ranked its faces and endings, and with D3 chose the arrangement, and but for magnetic metals and some other magnets set the film's thinning and inner displacements and each slab's far face, which DFT holds as they are. r²SCAN+rVV10 in our DFT code (PAW, 480 eV, dipole correction) relaxed up to 6 Å on each side of the interface, and the same atoms of each slab alone, for up to three pairs of endings. The values are those of the pair with the highest work of separation less the cost of its two cuts, which is the potential's less what the bare slabs gain in DFT. Band edges are those of the unstrained bulk crystals in HSE06, plus any spin–orbit shift from r²SCAN in VASP, lined up by the atoms' potentials in each slab's middle, and followed to the interface along any field there.", "check_against_measurements": {"summary": "The valence offsets were compared with published measurements on 103 pairs, whatever face was measured, and the conduction offsets on 40, many of them derived from measured gaps. They were 0.91 and 0.93 eV off (root mean square). Half of the valence offsets were within 0.38 eV, but 19 missed by over 1 eV, and the worst by 3.9 eV. Sorted afterwards, those with a face that is said to be made neutral by a partly filled plane, or with a warning of a field, did no better than predicting no change, and those with a gap of over 6 eV were about 1.2 eV off. The work and the dipole are unchecked. About a fifth of the library was added after this comparison: most of its magnets, ordered alloys and semimetals, every crystal of over 24 atoms, and those with Pr, Nd or a noble gas.", "properties": {"valence offset": {"bar": "missed, with a mean error in a change of 0.92 eV, against a bar of 0.35 and 1.76 for predicting no change", "least_change_taken_as_resolved": "0.95 eV"}, "conduction offset": {"bar": "missed, with a mean error in a change of 0.70 eV, against a bar of 0.35 and 1.42 for predicting no change", "least_change_taken_as_resolved": "0.95 eV"}}}, "known_limit": "Our DFT code often warns that a k-mesh, which is shifted off Γ, lacks the crystal's symmetry. For 107 bulk crystals with that warning, the HSE06 gaps were within 0.1 eV of VASP's. Its effect on the slabs is untested.", "warnings": ["Nothing tests how far the two crystals would react in time, or whether this interface could be grown. Other faces, endings or oxygen contents can give very different values."], "caution": "Some of these results are doubtful; see the notes after them.", "substrate": {"formula": "CaGeN2", "space_group": "I-42d", "lattice_lengths_A": [5.435, 5.435, 7.067], "face": "(100)", "cells_in_the_ending": 1, "outer_planes_before_relaxing": "N, N at 0.4 Å, Ca₂Ge₂ at 1.4 Å, N at 2.3 Å (the cut goes through a plane of N₂, and leaves it partly filled, with N)", "on_the_relaxed_bare_face": "each element's outermost atom lies at a depth of 0.0 Å for N, 0.7 Å for Ca and 0.8 Å for Ge", "hse06_gap_eV": 4.01, "r2scan_rvv10_gap_without_spin_orbit_coupling_eV": 3.28, "spin_orbit_coupling_included": true, "bare_ionisation_energy_eV": 6.52, "bare_electron_affinity_eV": 2.51}, "film": {"formula": "SrO", "space_group": "Fm-3m", "lattice_lengths_A": [5.149, 5.149, 5.149], "face": "(100)", "cells_in_the_ending": 1, "outer_planes_before_relaxing": "SrO, SrO at 2.6 Å", "on_the_relaxed_bare_face": "each element's outermost atom lies at a depth of 0.0 Å for Sr and 0.1 Å for O", "note": "The lattice lengths are the unstrained crystal's, and the bare levels the strained film's.", "hse06_gap_eV": 4.77, "r2scan_rvv10_gap_without_spin_orbit_coupling_eV": 3.75, "spin_orbit_coupling_included": true, "bare_ionisation_energy_eV": 4.64, "bare_electron_affinity_eV": -0.13}, "fit": "6 cells of SrO(100) on 2 of CaGeN₂(100), with [011] along [001], in 76.8 Å² and 196 atoms; the film is strained by −0.5% and −2.9% in the plane and +1.1% along its normal", "values": {"valence_offset_eV": -0.77, "conduction_offset_eV": -0.01, "work_of_separation_J_per_m2": 1.11, "shortest_distance_across_A": 1.85, "interface_dipole_eV": -2.65, "alignment": "between types I and II, as the two conduction edges are nearly level"}, "standard_errors": {}, "definitions": {"valence_offset_eV": "The film's valence edge less the substrate's.", "conduction_offset_eV": "The film's conduction edge less the substrate's.", "work_of_separation_J_per_m2": "The energy to part the interface into two relaxed slabs, with the film still strained.", "shortest_distance_across_A": "The shortest distance between an atom of the substrate and one of the film.", "interface_dipole_eV": "How far joining raises the film's levels against the substrate's, from where a common vacuum level puts them."}, "search": ["the learned potential PET-MAD, with D3's dispersion, relaxed 32 placings of 2 pairs of endings, and has a work of separation of 1.12 J/m² for this one", "CaGeN₂ ends, before relaxing and in one cell of its face, in N, N at 0.4 Å, Ca₂Ge₂ at 1.4 Å, N at 2.3 Å (the cut goes through a plane of N₂, and leaves it partly filled, with N)", "SrO ends, before relaxing and in one cell of its face, in SrO, SrO at 2.6 Å"], "other_endings": [], "bonding": "shortest distance across 1.85 Å (O–Ge, the film's atom first); contacts within 1.17 times their covalent radii and 0.7 Å of both atoms' shortest: O–Ge 1.3 per nm² at 1.85 Å, O–Ca 2.6 per nm² at 2.37–2.65 Å, Sr–N 6.5 per nm² at 2.49–3.04 Å, Sr–Ca 1.3 per nm² at 3.51 Å, Sr–Ge 1.3 per nm² at 3.63 Å", "structure": {"cell_A": [[0.0, 7.067, 0.0], [-10.87, 0.0, 0.0], [0.0, 0.0, 50.4]], "symbols": "N N Ca Ca Ge Ge N N N N Ca Ca Ge Ge N N N N Ca Ca Ge Ge N N N N Ca Ca Ge Ge N N N N Ca Ca Ge Ge N N N N Ca Ca Ge Ge N N N N Ca Ca Ge Ge N N N N Ca Ca Ge Ge N N N N Ca Ca Ge Ge N N N N Ca Ca Ge Ge N N N N Ca Ca Ge Ge N N N N Ca Ca Ge Ge N N N N Ca Ca Ge Ge N N N N Ca Ca Ge Ge N N Sr O Sr O Sr O Sr O Sr O Sr O Sr O Sr O Sr O Sr O Sr O Sr O Sr O Sr O Sr O Sr O Sr O Sr O Sr O Sr O Sr O Sr O Sr O Sr O Sr O Sr O Sr O Sr O Sr O Sr O Sr O Sr O Sr O Sr O Sr O Sr O Sr O Sr O Sr O Sr O Sr O Sr O", "substrate_atoms": 112, "positions_from_the_learned_potential_A": [[-2.16, 0.06, 7.1], [-3.76, 2.83, 7.12], [-5.45, 0.14, 7.9], [-2.5, 5.05, 7.84], [-5.02, 3.28, 8.28], [-2.64, 1.56, 7.94], [-1.18, 2.61, 8.76], [-4.44, 4.64, 9.32], [-3.59, 1.24, 9.56], [-1.36, 6.22, 9.81], [-2.73, 3.45, 10.67], [-5.47, 1.64, 10.84], [-2.74, 0.03, 10.72], [-5.47, 5.35, 10.75], [-4.12, 6.24, 11.66], [-1.81, 0.81, 12.15], [-0.93, 4.35, 12.05], [-4.08, 2.65, 12.53], [-5.44, 0.0, 13.46], [-2.72, 5.3, 13.46], [-5.44, 3.53, 13.46], [-2.72, 1.77, 13.46], [-1.36, 2.65, 14.38], [-4.51, 4.42, 14.81], [-3.65, 0.88, 14.81], [-1.36, 6.18, 15.25], [-2.72, 3.53, 16.17], [-5.44, 1.77, 16.17], [-2.72, 0.0, 16.17], [-5.44, 5.3, 16.17], [-4.08, 6.18, 17.1], [-1.79, 0.88, 17.53], [-0.93, 4.42, 17.53], [-4.08, 2.65, 17.96], [-5.44, 0.0, 18.89], [-2.72, 5.3, 18.89], [-5.44, 3.53, 18.89], [-2.72, 1.77, 18.89], [-1.36, 2.65, 19.82], [-4.48, 4.27, 20.33], [-3.6, 0.73, 20.15], [-1.31, 6.11, 20.72], [-2.56, 3.65, 21.74], [-5.22, 1.89, 21.45], [-2.66, 0.0, 21.59], [-5.35, 5.35, 21.56], [-4.01, 6.18, 22.52], [-1.85, 1.18, 22.75], [-0.87, 4.54, 23.14], [-3.96, 2.95, 23.74], [-5.56, 7.03, 24.19], [-2.79, 5.17, 24.65], [-5.63, 3.44, 24.11], [-2.7, 1.55, 24.38], [-1.25, 2.32, 25.27], [-3.48, 0.2, 25.29], [-7.6, 0.06, 7.1], [-9.2, 2.83, 7.12], [-0.01, 0.14, 7.9], [-7.93, 5.05, 7.84], [-10.45, 3.28, 8.28], [-8.08, 1.56, 7.94], [-6.62, 2.61, 8.76], [-9.88, 4.64, 9.32], [-9.03, 1.24, 9.56], [-6.8, 6.22, 9.81], [-8.17, 3.45, 10.67], [-0.04, 1.64, 10.84], [-8.18, 0.03, 10.72], [-0.03, 5.35, 10.75], [-9.56, 6.24, 11.66], [-7.25, 0.81, 12.15], [-6.37, 4.35, 12.05], [-9.51, 2.65, 12.53], [-10.87, 0.0, 13.46], [-8.15, 5.3, 13.46], [-10.87, 3.53, 13.46], [-8.15, 1.77, 13.46], [-6.79, 2.65, 14.38], [-9.94, 4.42, 14.81], [-9.08, 0.88, 14.81], [-6.79, 6.18, 15.25], [-8.15, 3.53, 16.17], [-10.87, 1.77, 16.17], [-8.15, 0.0, 16.17], [-10.87, 5.3, 16.17], [-9.51, 6.18, 17.1], [-7.22, 0.88, 17.53], [-6.36, 4.42, 17.53], [-9.51, 2.65, 17.96], [-10.87, 0.0, 18.89], [-8.15, 5.3, 18.89], [-10.87, 3.53, 18.89], [-8.15, 1.77, 18.89], [-6.79, 2.65, 19.82], [-9.92, 4.31, 20.34], [-9.06, 0.82, 20.21], [-6.75, 6.17, 20.65], [-8.06, 3.5, 21.65], [-10.79, 1.84, 21.56], [-8.06, 0.06, 21.58], [-10.79, 5.32, 21.68], [-9.41, 6.24, 22.55], [-7.09, 1.27, 22.67], [-6.35, 4.67, 23.01], [-9.51, 2.6, 23.58], [-10.56, 0.25, 24.39], [-8.36, 5.05, 24.47], [-0.07, 3.46, 24.42], [-8.01, 1.67, 24.27], [-6.9, 2.89, 25.22], [-8.27, 0.14, 25.17], [-8.31, 6.83, 43.3], [-6.5, 1.52, 43.22], [-6.5, 1.53, 40.72], [-8.31, 6.83, 40.71], [-8.31, 6.83, 38.12], [-6.5, 1.53, 38.12], [-6.5, 1.53, 35.51], [-8.31, 6.83, 35.51], [-8.31, 6.83, 32.91], [-6.5, 1.53, 32.91], [-6.49, 1.52, 30.35], [-8.35, 6.79, 30.34], [-8.18, 6.91, 27.64], [-6.46, 1.46, 27.97], [-4.69, 6.83, 43.3], [-2.88, 1.52, 43.22], [-2.88, 1.53, 40.72], [-4.69, 6.83, 40.71], [-4.69, 6.83, 38.12], [-2.88, 1.53, 38.12], [-2.88, 1.53, 35.51], [-4.69, 6.83, 35.51], [-4.69, 6.83, 32.91], [-2.88, 1.53, 32.91], [-2.88, 1.55, 30.37], [-4.66, 6.8, 30.33], [-4.64, 6.87, 27.65], [-2.9, 1.66, 28.03], [-1.07, 6.83, 43.3], [-10.12, 1.52, 43.22], [-10.12, 1.53, 40.72], [-1.07, 6.83, 40.71], [-1.07, 6.83, 38.12], [-10.12, 1.53, 38.12], [-10.12, 1.53, 35.51], [-1.07, 6.83, 35.51], [-1.07, 6.83, 32.91], [-10.12, 1.53, 32.91], [-10.13, 1.52, 30.24], [-1.07, 6.77, 30.17], [-1.35, 0.05, 27.5], [-10.13, 1.46, 27.83], [-8.31, 3.29, 43.3], [-6.5, 5.06, 43.22], [-6.5, 5.06, 40.72], [-8.31, 3.29, 40.71], [-8.31, 3.29, 38.12], [-6.5, 5.06, 38.12], [-6.5, 5.06, 35.51], [-8.31, 3.29, 35.51], [-8.31, 3.29, 32.91], [-6.5, 5.06, 32.91], [-6.5, 5.05, 30.25], [-8.35, 3.32, 30.22], [-8.14, 3.1, 27.52], [-6.54, 5.05, 27.75], [-4.69, 3.29, 43.3], [-2.88, 5.06, 43.22], [-2.88, 5.06, 40.72], [-4.69, 3.29, 40.71], [-4.69, 3.29, 38.12], [-2.88, 5.06, 38.12], [-2.88, 5.06, 35.51], [-4.69, 3.29, 35.51], [-4.69, 3.29, 32.91], [-2.88, 5.06, 32.91], [-2.88, 5.05, 30.22], [-4.7, 3.32, 30.31], [-4.72, 3.23, 27.61], [-2.84, 5.03, 27.46], [-1.07, 3.29, 43.3], [-10.12, 5.06, 43.22], [-10.12, 5.06, 40.72], [-1.07, 3.29, 40.71], [-1.07, 3.29, 38.12], [-10.12, 5.06, 38.12], [-10.12, 5.06, 35.51], [-1.07, 3.29, 35.51], [-1.07, 3.29, 32.91], [-10.12, 5.06, 32.91], [-10.12, 5.07, 30.44], [-1.02, 3.35, 30.31], [-1.1, 3.28, 27.6], [-10.3, 4.59, 25.74]], "relaxed_positions_A": [[-2.16, 0.06, 7.1], [-3.76, 2.83, 7.12], [-5.45, 0.14, 7.9], [-2.5, 5.05, 7.84], [-5.02, 3.28, 8.28], [-2.64, 1.56, 7.94], [-1.18, 2.61, 8.76], [-4.44, 4.64, 9.32], [-3.59, 1.24, 9.56], [-1.36, 6.22, 9.81], [-2.73, 3.45, 10.67], [-5.47, 1.64, 10.84], [-2.74, 0.03, 10.72], [-5.47, 5.35, 10.75], [-4.12, 6.24, 11.66], [-1.81, 0.81, 12.15], [-0.93, 4.35, 12.05], [-4.08, 2.65, 12.53], [-5.44, 0.0, 13.46], [-2.72, 5.3, 13.46], [-5.44, 3.53, 13.46], [-2.72, 1.77, 13.46], [-1.36, 2.65, 14.38], [-4.51, 4.42, 14.81], [-3.65, 0.88, 14.81], [-1.36, 6.18, 15.25], [-2.72, 3.53, 16.17], [-5.44, 1.77, 16.17], [-2.72, 0.0, 16.17], [-5.44, 5.3, 16.17], [-4.08, 6.18, 17.1], [-1.79, 0.88, 17.53], [-0.93, 4.42, 17.53], [-4.08, 2.65, 17.96], [-5.44, 0.0, 18.89], [-2.72, 5.3, 18.89], [-5.44, 3.53, 18.89], [-2.72, 1.77, 18.89], [-1.36, 2.65, 19.82], [-4.48, 4.27, 20.33], [-3.61, 0.72, 20.14], [-1.31, 6.11, 20.72], [-2.57, 3.66, 21.76], [-5.22, 1.88, 21.44], [-2.66, 0.01, 21.59], [-5.36, 5.36, 21.56], [-4.03, 6.19, 22.52], [-1.87, 1.21, 22.74], [-0.87, 4.53, 23.14], [-3.97, 2.94, 23.75], [-5.53, 7.04, 24.19], [-2.77, 5.11, 24.75], [-5.65, 3.43, 24.1], [-2.7, 1.54, 24.38], [-1.27, 2.33, 25.27], [-3.46, 0.19, 25.31], [-7.6, 0.06, 7.1], [-9.2, 2.83, 7.12], [-0.01, 0.14, 7.9], [-7.93, 5.05, 7.84], [-10.45, 3.28, 8.28], [-8.08, 1.56, 7.94], [-6.62, 2.61, 8.76], [-9.88, 4.64, 9.32], [-9.03, 1.24, 9.56], [-6.8, 6.22, 9.81], [-8.17, 3.45, 10.67], [-0.04, 1.64, 10.84], [-8.18, 0.03, 10.72], [-0.03, 5.35, 10.75], [-9.56, 6.24, 11.66], [-7.25, 0.81, 12.15], [-6.37, 4.35, 12.05], [-9.51, 2.65, 12.53], [-10.87, 0.0, 13.46], [-8.15, 5.3, 13.46], [-10.87, 3.53, 13.46], [-8.15, 1.77, 13.46], [-6.79, 2.65, 14.38], [-9.94, 4.42, 14.81], [-9.08, 0.88, 14.81], [-6.79, 6.18, 15.25], [-8.15, 3.53, 16.17], [-10.87, 1.77, 16.17], [-8.15, 0.0, 16.17], [-10.87, 5.3, 16.17], [-9.51, 6.18, 17.1], [-7.22, 0.88, 17.53], [-6.36, 4.42, 17.53], [-9.51, 2.65, 17.96], [-10.87, 0.0, 18.89], [-8.15, 5.3, 18.89], [-10.87, 3.53, 18.89], [-8.15, 1.77, 18.89], [-6.79, 2.65, 19.82], [-9.92, 4.32, 20.33], [-9.06, 0.83, 20.21], [-6.75, 6.18, 20.64], [-8.07, 3.48, 21.65], [-10.81, 1.83, 21.57], [-8.06, 0.06, 21.58], [-10.79, 5.33, 21.69], [-9.42, 6.24, 22.55], [-7.09, 1.28, 22.68], [-6.37, 4.65, 22.99], [-9.52, 2.58, 23.58], [-10.54, 0.29, 24.42], [-8.35, 5.04, 24.47], [-0.07, 3.46, 24.43], [-8.0, 1.67, 24.28], [-6.9, 2.89, 25.22], [-8.26, 0.14, 25.18], [-8.32, 6.8, 43.29], [-6.51, 1.5, 43.21], [-6.51, 1.51, 40.71], [-8.32, 6.81, 40.71], [-8.32, 6.8, 38.11], [-6.51, 1.5, 38.11], [-6.51, 1.5, 35.51], [-8.32, 6.8, 35.51], [-8.32, 6.8, 32.91], [-6.51, 1.5, 32.91], [-6.5, 1.5, 30.36], [-8.35, 6.77, 30.33], [-8.19, 6.88, 27.65], [-6.47, 1.43, 27.98], [-4.7, 6.8, 43.29], [-2.89, 1.5, 43.21], [-2.89, 1.51, 40.71], [-4.7, 6.81, 40.71], [-4.7, 6.8, 38.11], [-2.89, 1.5, 38.11], [-2.89, 1.5, 35.51], [-4.7, 6.8, 35.51], [-4.7, 6.8, 32.91], [-2.89, 1.5, 32.91], [-2.89, 1.52, 30.38], [-4.66, 6.78, 30.31], [-4.66, 6.84, 27.67], [-2.9, 1.64, 28.04], [-1.07, 6.8, 43.29], [-10.13, 1.5, 43.21], [-10.13, 1.51, 40.71], [-1.07, 6.81, 40.71], [-1.07, 6.8, 38.11], [-10.13, 1.5, 38.11], [-10.13, 1.5, 35.51], [-1.07, 6.8, 35.51], [-1.07, 6.8, 32.91], [-10.13, 1.5, 32.91], [-10.14, 1.49, 30.24], [-1.08, 6.75, 30.17], [-1.35, 0.02, 27.49], [-10.15, 1.42, 27.82], [-8.32, 3.27, 43.29], [-6.51, 5.03, 43.21], [-6.51, 5.04, 40.71], [-8.32, 3.27, 40.71], [-8.32, 3.27, 38.11], [-6.51, 5.04, 38.11], [-6.51, 5.04, 35.51], [-8.32, 3.27, 35.51], [-8.32, 3.27, 32.91], [-6.51, 5.04, 32.91], [-6.51, 5.03, 30.25], [-8.36, 3.3, 30.21], [-8.15, 3.07, 27.51], [-6.53, 5.02, 27.76], [-4.7, 3.27, 43.29], [-2.89, 5.03, 43.21], [-2.89, 5.04, 40.71], [-4.7, 3.27, 40.71], [-4.7, 3.27, 38.11], [-2.89, 5.04, 38.11], [-2.89, 5.04, 35.51], [-4.7, 3.27, 35.51], [-4.7, 3.27, 32.91], [-2.89, 5.04, 32.91], [-2.89, 5.02, 30.24], [-4.7, 3.29, 30.31], [-4.74, 3.2, 27.6], [-2.85, 4.99, 27.39], [-1.07, 3.27, 43.29], [-10.13, 5.03, 43.21], [-10.13, 5.04, 40.71], [-1.07, 3.27, 40.71], [-1.07, 3.27, 38.11], [-10.13, 5.04, 38.11], [-10.13, 5.04, 35.51], [-1.07, 3.27, 35.51], [-1.07, 3.27, 32.91], [-10.13, 5.04, 32.91], [-10.13, 5.05, 30.45], [-1.03, 3.33, 30.31], [-1.1, 3.24, 27.6], [-10.3, 4.59, 25.74]], "largest_force_eV_per_A": 0.023}, "notes_on_the_results": {"warnings": ["Alone, the slab of CaGeN₂ has states deep in its gap, as a face that isn't fully reconstructed does. Its bare levels, the dipole and the work may therefore be far from a real surface's, and so may the line-up where the crystals hardly bond.", "The joined cell has rearranged, moving an atom of N in CaGeN₂ by 1.2 Å and an atom of O in SrO by 2.0 Å, and another search could end elsewhere.", "The crystals have begun to react or mix, and the values include that. These atoms have lost at least half of their shortest bonds to their own crystal, and are bonded to the other: 1 O of SrO (from Sr to Ge)."]}, "run_times": ["structure search with the learned potential PET-MAD and D3 (196 atoms): 635 s on 16 vCPUs (AMD EPYC).", "r²SCAN+rVV10 potentials and edges of a bulk crystal in our DFT code, 2 runs (2 to 8 atoms): 5 to 6 s each on 16 vCPUs (AMD EPYC, Intel Xeon).", "HSE06 band edges of a bulk crystal in our DFT code, 2 runs (2 to 8 atoms): 6 to 9 s each on 16 vCPUs (Intel Xeon).", "r²SCAN+rVV10 relaxation of a slab in our DFT code, 3 runs (84 to 196 atoms): 45 to 666 s each on 16 vCPUs (AMD EPYC, Intel Xeon).", "r²SCAN+rVV10 single point of a slab in our DFT code, 3 runs (84 to 196 atoms): 20 to 214 s each on 16 vCPUs (AMD EPYC, Intel Xeon)."]}